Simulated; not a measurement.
{"material": "A monolayer of AgLaP₂Se₆, of CuInP₂S₆'s type, with 180° walls", "method": "Plane-wave PAW DFT in VASP, with static nuclei and no spin or spin–orbit coupling, for a free-standing layer. The layer's type of structure is assumed, and it may never have been made in that form. Stripes of the two polarities, with two uncharged walls along the first lattice vector, are relaxed in r²SCAN+rVV10, PBEsol and LDA, each on its own uniform layer's lattice, at 400 eV and 5×2 k-points in the wider cell. The starts aren't shaken, so a wall may be at a minimum or at the top of its barrier to motion, and no reconstruction was searched for. The FFT grids are set by hand, so that compared runs share them, and VASP warns wherever one is under its accurate size.", "definitions": "The cell is hexagonal, with 10 atoms. The polar shift is the height of the mobile ion (Cu or Ag) over the middle of the chalcogens' two planes. A wall's energy is half the stripes' over the uniform layer's in the same cell, per length, and is negative if stripes are preferred. The stripes' stray fields and the layer's bending add to it, so it goes on changing with their width. It's a lone wall's only where the stripes reach nearly the whole uniform shift. Its width is twice the uniform shift over the steepest gradient between rows, and so can't be much under their spacing.", "known_errors": ["These walls weren't checked against measurements. Their energy follows the depth of the polar well, which differs widely between the methods."], "doubts": ["Some of these results are doubtful; see the notes after them."], "walls that start between two rows of mobile ions, in a period of 2 cells": {"they_relax_to_another_form": {"change": "The layer buckles, and mobile ions leave their usual sites or the other metal gains a seventh neighbour.", "its_energy_over_the_uniform_layer's_meV_per_cell": {"r²SCAN+rVV10": -71.7, "PBEsol": 26.3, "LDA": 7.6}}}, "walls that start between two rows of mobile ions, in a period of 4 cells": {"they_relax_to_another_form": {"change": "The layer buckles, and mobile ions leave their usual sites or the other metal gains a seventh neighbour.", "its_energy_over_the_uniform_layer's_meV_per_cell": {"r²SCAN+rVV10": -47.5, "PBEsol": -52.9, "LDA": -65.5}}}, "notes_on_the_results": {"doubts": ["In r²SCAN+rVV10, PBEsol and LDA the wider stripes relax to another form, so no wall is given for those."]}, "run_times": ["r²SCAN+rVV10 relaxation in VASP, 3 runs (10 atoms): 293 to 1,855 s each on 16 vCPUs (AMD EPYC, Intel Xeon).", "r²SCAN+rVV10 relaxation in VASP, 18 runs (10 to 40 atoms): 249 to 11,899 s each on 32 vCPUs (AMD EPYC, Intel Xeon).", "PBEsol relaxation in VASP (10 atoms): 1,449 s on 8 vCPUs (AMD EPYC).", "PBEsol relaxation in VASP, 4 runs (10 to 20 atoms): 129 to 1,968 s each on 16 vCPUs (AMD EPYC, Intel Xeon).", "PBEsol relaxation in VASP, 5 runs (40 atoms): 430 to 2,084 s each on 32 vCPUs (AMD EPYC).", "LDA relaxation in VASP (10 atoms): 947 s on 8 vCPUs (AMD EPYC).", "LDA relaxation in VASP, 4 runs (10 to 20 atoms): 250 to 1,982 s each on 16 vCPUs (AMD EPYC).", "LDA relaxation in VASP, 4 runs (40 atoms): 434 to 2,002 s each on 32 vCPUs (AMD EPYC)."]}